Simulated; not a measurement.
{"series": "Diffusion of O as an interstitial along grain boundaries of IrAl (CsCl type)", "what_changes": "the boundary", "about": "These values are gathered from the members' own records, and the series may have further members that aren't given here. A pair of members is compared in the methods that have both. The methods disagree on it if two put it in opposite orders, each by more than any stated margin, and it's otherwise too close to tell if one is within that margin. Signs are counted likewise. A percentage is null where the mean size is within the margin. Agreement between methods doesn't show that they're right.", "quantities": [{"quantity": "migration barrier in the easiest direction, in eV", "methods_and_checks": ["r²SCAN forms and saddles in the DFT code, from a learned potential's search, with the other methods as single points on those structures, scaled to their own lattices. They're at 0 K, with one defect in a small periodic cell. Each migration barrier counts from the lowest state in its own cell, so a boundary that binds the mover can have a higher one than the crystal and still carry more. A migration barrier leaves out the cost of forming the defect. Antisites weren't sought beside a guest, while one of the host's own defects stands for any small group that was found with that atom less or more. Too few measurements could be compared to pass or fail our migration barriers in conducting compounds. The mean error of r²SCAN was 1.56 eV for 3 loosely measured activation energies of guests in films of TiN (205% of their size, with all of ours too high). Such measurements disagree widely, and a film may have open gaps between its grains."], "members": [{"member": "Σ3 (112)[1-10] symmetric tilt boundary", "r²SCAN": 1.58, "PBEsol": 1.38, "RPBE": 1.4}, {"member": "Σ5 (310)[001] symmetric tilt boundary", "r²SCAN": 0.93, "PBEsol": 0.73, "RPBE": 0.8}, {"member": "Σ3 (111)[1-10] symmetric tilt boundary", "note": "For O as an interstitial, at the boundary: its lowest form also has Ir of the clean cell over 0.7 Å from any site, as when the guest pushes an atom aside or takes its place. Its routes don't pass that form, so its barriers assume equilibrium between the forms, and leaving it may take more.", "r²SCAN": 0.68, "PBEsol": 0.58, "RPBE": 0.69}], "agreement": {"margin": 0.05, "all methods": {"on_each_member's_sign": {"agree": 3, "disagree": 0}, "on_each_pair's_order": {"agree": 3, "disagree": 0}}, "PBEsol against r²SCAN": {"on_each_member's_sign": {"agree": 3, "disagree": 0}, "on_each_pair's_order": {"agree": 3, "disagree": 0}, "mean_difference": -0.167, "mean_absolute_difference_as_percent_of_the_mean_size": 15.7, "mean_absolute_difference_in_changes_between_members_as_percent_of_their_mean_size": 11.1}, "RPBE against r²SCAN": {"on_each_member's_sign": {"agree": 3, "disagree": 0}, "on_each_pair's_order": {"agree": 3, "disagree": 0}, "mean_difference": -0.1, "mean_absolute_difference_as_percent_of_the_mean_size": 10.0, "mean_absolute_difference_in_changes_between_members_as_percent_of_their_mean_size": 21.1}}}, {"quantity": "segregation energy of the lowest state, in eV (negative where it's bound)", "methods_and_checks": ["r²SCAN forms and saddles in the DFT code, from a learned potential's search, with the other methods as single points on those structures, scaled to their own lattices. They're at 0 K, with one defect in a small periodic cell. Each migration barrier counts from the lowest state in its own cell, so a boundary that binds the mover can have a higher one than the crystal and still carry more. A migration barrier leaves out the cost of forming the defect. Antisites weren't sought beside a guest, while one of the host's own defects stands for any small group that was found with that atom less or more. Too few measurements could be compared to pass or fail our migration barriers in conducting compounds. The mean error of r²SCAN was 1.56 eV for 3 loosely measured activation energies of guests in films of TiN (205% of their size, with all of ours too high). Such measurements disagree widely, and a film may have open gaps between its grains. The perfect crystal's energy, from which a segregation energy counts, is corrected to a cell of 432 sites, by r²SCAN's change there, in every method. "], "members": [{"member": "Σ3 (112)[1-10] symmetric tilt boundary", "r²SCAN": -1.87, "PBEsol": -1.64, "RPBE": -1.6}, {"member": "Σ5 (310)[001] symmetric tilt boundary", "r²SCAN": -3.03, "PBEsol": -2.73, "RPBE": -2.66}, {"member": "Σ3 (111)[1-10] symmetric tilt boundary", "note": "For O as an interstitial, at the boundary: its lowest form also has Ir of the clean cell over 0.7 Å from any site, as when the guest pushes an atom aside or takes its place. Its routes don't pass that form, so its barriers assume equilibrium between the forms, and leaving it may take more.", "r²SCAN": -2.46, "PBEsol": -2.13, "RPBE": -2.19}], "agreement": {"margin": 0.05, "all methods": {"on_each_member's_sign": {"agree": 3, "disagree": 0}, "on_each_pair's_order": {"agree": 3, "disagree": 0}}, "PBEsol against r²SCAN": {"on_each_member's_sign": {"agree": 3, "disagree": 0}, "on_each_pair's_order": {"agree": 3, "disagree": 0}, "mean_difference": 0.287, "mean_absolute_difference_as_percent_of_the_mean_size": 11.7, "mean_absolute_difference_in_changes_between_members_as_percent_of_their_mean_size": 8.6}, "RPBE against r²SCAN": {"on_each_member's_sign": {"agree": 3, "disagree": 0}, "on_each_pair's_order": {"agree": 3, "disagree": 0}, "mean_difference": 0.303, "mean_absolute_difference_as_percent_of_the_mean_size": 12.4, "mean_absolute_difference_in_changes_between_members_as_percent_of_their_mean_size": 8.6}}}, {"quantity": "migration barrier in the easiest direction less the perfect crystal's, in eV", "methods_and_checks": ["r²SCAN forms and saddles in the DFT code, from a learned potential's search, with the other methods as single points on those structures, scaled to their own lattices. They're at 0 K, with one defect in a small periodic cell. Each migration barrier counts from the lowest state in its own cell, so a boundary that binds the mover can have a higher one than the crystal and still carry more. A migration barrier leaves out the cost of forming the defect. Antisites weren't sought beside a guest, while one of the host's own defects stands for any small group that was found with that atom less or more. Too few measurements could be compared to pass or fail our migration barriers in conducting compounds. The mean error of r²SCAN was 1.56 eV for 3 loosely measured activation energies of guests in films of TiN (205% of their size, with all of ours too high). Such measurements disagree widely, and a film may have open gaps between its grains."], "members": [{"member": "Σ3 (112)[1-10] symmetric tilt boundary", "r²SCAN": 1.32, "PBEsol": 1.09, "RPBE": 1.15}, {"member": "Σ5 (310)[001] symmetric tilt boundary", "r²SCAN": 0.67, "PBEsol": 0.44, "RPBE": 0.56}, {"member": "Σ3 (111)[1-10] symmetric tilt boundary", "note": "For O as an interstitial, at the boundary: its lowest form also has Ir of the clean cell over 0.7 Å from any site, as when the guest pushes an atom aside or takes its place. Its routes don't pass that form, so its barriers assume equilibrium between the forms, and leaving it may take more.", "r²SCAN": 0.42, "PBEsol": 0.29, "RPBE": 0.44}], "agreement": {"margin": 0.05, "all methods": {"on_each_member's_sign": {"agree": 3, "disagree": 0}, "on_each_pair's_order": {"agree": 3, "disagree": 0}}, "PBEsol against r²SCAN": {"on_each_member's_sign": {"agree": 3, "disagree": 0}, "on_each_pair's_order": {"agree": 3, "disagree": 0}, "mean_difference": -0.197, "mean_absolute_difference_as_percent_of_the_mean_size": 24.5, "mean_absolute_difference_in_changes_between_members_as_percent_of_their_mean_size": 11.1}, "RPBE against r²SCAN": {"on_each_member's_sign": {"agree": 3, "disagree": 0}, "on_each_pair's_order": {"agree": 3, "disagree": 0}, "mean_difference": -0.0867, "mean_absolute_difference_as_percent_of_the_mean_size": 12.4, "mean_absolute_difference_in_changes_between_members_as_percent_of_their_mean_size": 21.1}}}, {"quantity": "activation energy of that mover's dilute flux in the easiest direction less the perfect crystal's, in eV (with the segregation energy counted)", "methods_and_checks": ["r²SCAN forms and saddles in the DFT code, from a learned potential's search, with the other methods as single points on those structures, scaled to their own lattices. They're at 0 K, with one defect in a small periodic cell. Each migration barrier counts from the lowest state in its own cell, so a boundary that binds the mover can have a higher one than the crystal and still carry more. A migration barrier leaves out the cost of forming the defect. Antisites weren't sought beside a guest, while one of the host's own defects stands for any small group that was found with that atom less or more. Too few measurements could be compared to pass or fail our migration barriers in conducting compounds. The mean error of r²SCAN was 1.56 eV for 3 loosely measured activation energies of guests in films of TiN (205% of their size, with all of ours too high). Such measurements disagree widely, and a film may have open gaps between its grains. The perfect crystal's energy, from which a segregation energy counts, is corrected to a cell of 432 sites, by r²SCAN's change there, in every method. "], "members": [{"member": "Σ3 (112)[1-10] symmetric tilt boundary", "r²SCAN": -0.55, "PBEsol": -0.55, "RPBE": -0.45}, {"member": "Σ5 (310)[001] symmetric tilt boundary", "r²SCAN": -2.36, "PBEsol": -2.29, "RPBE": -2.1}, {"member": "Σ3 (111)[1-10] symmetric tilt boundary", "note": "For O as an interstitial, at the boundary: its lowest form also has Ir of the clean cell over 0.7 Å from any site, as when the guest pushes an atom aside or takes its place. Its routes don't pass that form, so its barriers assume equilibrium between the forms, and leaving it may take more.", "r²SCAN": -2.04, "PBEsol": -1.84, "RPBE": -1.75}], "agreement": {"margin": 0.05, "all methods": {"on_each_member's_sign": {"agree": 3, "disagree": 0}, "on_each_pair's_order": {"agree": 3, "disagree": 0}}, "PBEsol against r²SCAN": {"on_each_member's_sign": {"agree": 3, "disagree": 0}, "on_each_pair's_order": {"agree": 3, "disagree": 0}, "mean_difference": 0.09, "mean_absolute_difference_as_percent_of_the_mean_size": 5.5, "mean_absolute_difference_in_changes_between_members_as_percent_of_their_mean_size": 11.0}, "RPBE against r²SCAN": {"on_each_member's_sign": {"agree": 3, "disagree": 0}, "on_each_pair's_order": {"agree": 3, "disagree": 0}, "mean_difference": 0.217, "mean_absolute_difference_as_percent_of_the_mean_size": 13.1, "mean_absolute_difference_in_changes_between_members_as_percent_of_their_mean_size": 10.5}}}]}